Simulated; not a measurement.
{"property": "segregation of a dopant, solute or vacancy to a planar fault", "host": "GaN", "host_structure": "wurtzite", "fault": "prismatic stacking fault on (1 1 -2 0), with a shift of 1/2[1 -1 0 1]", "guest": "Mn on a site of Ga, at a charge of −1", "series": ["Guests on sites of Ga at the prismatic stacking fault on (1 1 -2 0), with a shift of 1/2[1 -1 0 1] in wurtzite GaN"], "definition": "A segregation energy is that of the cell with the guest at a site, less that with it at the reference, 12.0 Å from the fault's middle. A negative one means that the fault binds the guest. The cell has a uniform background of opposite charge, and no free carriers. The record is for this charge alone, which needn't be the stable one.", "method": "r²SCAN, with plane waves and PAW, in a fixed periodic cell of 240 sites, in which the faults lie 24 Å apart and the guest 10.4 Å from its images. The learned potential PET-MAD, which knows no charge, relaxed 24 starts, with the guest or its neighbours pushed off each site. r²SCAN relaxed every atom, from each ideal site, shaken and without symmetry. The plane waves faded out smoothly about a cutoff of 510 eV, with Gaussian smearing of 0.01 eV, and energies are taken to zero width. The k-mesh was 2×2×1, shifted off Γ. The DFT code's search for lower electronic states ran on each final structure, and included magnetic ones. HSE06 and PBEsol repeated the main sites as single points on r²SCAN's structures, at 480 and 480 eV. The structures were scaled by 1.000 for PBEsol, which brings the pure host to that functional's own volume. There is no spin–orbit coupling, and no vibration or temperature. Neighbours are listed out to 2.37 Å, or to 1.22 times the nearest one's distance if that is more.", "known_errors": "No segregation energy has been checked against a measurement. Wider or longer cells moved ten guests' energies by 0.003 eV (3%) on average, and at most by 0.019. A search with about three times the starts, and harder shakes, changed one of 32 cases drawn at random by over 0.01 eV: an interstitial H, by 0.08. None of those guests had a lone pair.", "segregation_energy_on_the_site_nearest_the_fault's_middle_eV": {"r2SCAN": -0.228, "HSE06": -0.203, "PBEsol": -0.199}, "agreement": "The methods agree on the sign. They span 0.029, or 14% of their mean size.", "sites": [{"height_ang": 0.92, "segregation_energy_eV": {"r2SCAN": -0.228, "HSE06": -0.203, "PBEsol": -0.199}, "r2SCAN": {"without_the_guest": {"neighbours_ang": "1 N at 1.914, 1 N at 1.942, 1 N at 1.960, 1 N at 2.017", "bader_charge_e": 1.65}, "neighbours_ang": "1 N at 2.018, 1 N at 2.053, 1 N at 2.070, 1 N at 2.224", "move_off_the_site_ang": 0.12, "bader_charge_e": 1.29, "moment_muB": 4.33, "gap_on_a_mesh_that_misses_the_band_edges_eV": 1.38}}, {"height_ang": 2.47, "segregation_energy_eV": {"r2SCAN": 0.184, "HSE06": 0.196, "PBEsol": 0.151}, "r2SCAN": {"without_the_guest": {"neighbours_ang": "1 N at 1.902, 1 N at 1.936, 1 N at 1.945, 1 N at 1.954", "bader_charge_e": 1.68}, "neighbours_ang": "1 N at 2.010, 1 N at 2.047, 1 N at 2.053, 1 N at 2.071", "move_off_the_site_ang": 0.03, "bader_charge_e": 1.32, "moment_muB": 4.29, "gap_on_a_mesh_that_misses_the_band_edges_eV": 1.43}}, {"height_ang": 4.07, "segregation_energy_eV": {"r2SCAN": -0.012}, "r2SCAN": {"without_the_guest": {"neighbours_ang": "2 N at 1.945, 2 N at 1.950", "bader_charge_e": 1.67}, "neighbours_ang": "2 N at 2.061, 2 N at 2.067", "move_off_the_site_ang": 0.01, "bader_charge_e": 1.31, "moment_muB": 4.32, "gap_on_a_mesh_that_misses_the_band_edges_eV": 1.66}}, {"height_ang": 5.66, "segregation_energy_eV": {"r2SCAN": 0.01}, "r2SCAN": {"without_the_guest": {"neighbours_ang": "3 N at 1.945, 1 N at 1.954", "bader_charge_e": 1.67}, "neighbours_ang": "4 N at 2.065", "move_off_the_site_ang": 0.0, "bader_charge_e": 1.31, "moment_muB": 4.32, "gap_on_a_mesh_that_misses_the_band_edges_eV": 1.65}}, {"height_ang": -10.44, "segregation_energy_eV": {"r2SCAN": -0.001}, "r2SCAN": {"without_the_guest": {"neighbours_ang": "3 N at 1.946, 1 N at 1.953", "bader_charge_e": 1.67}, "neighbours_ang": "4 N at 2.065", "move_off_the_site_ang": 0.01, "bader_charge_e": 1.31, "moment_muB": 4.32, "gap_on_a_mesh_that_misses_the_band_edges_eV": 1.63}}, {"height_ang": 12.03, "role": "the reference", "stands_at_eV": 0.0, "r2SCAN": {"without_the_guest": {"neighbours_ang": "3 N at 1.946, 1 N at 1.953", "bader_charge_e": 1.67}, "neighbours_ang": "4 N at 2.065", "move_off_the_site_ang": 0.0, "bader_charge_e": 1.31, "moment_muB": 4.32, "gap_on_a_mesh_that_misses_the_band_edges_eV": 1.63}}], "clean_fault_r2SCAN": {"energy_mJ_per_m2": 1021, "expansion_along_the_normal_ang": 0.185, "volume_for_each_site_ang3": 11.47}, "perfect_crystal_r2SCAN": {"space_group": "P6_3mc (186)", "unstrained_cell_to_which_the_indices_refer": {"a_ang": 3.184, "b_ang": 3.184, "c_ang": 5.184, "alpha": 90.0, "beta": 90.0, "gamma": 120.0}, "bulk_modulus_at_fixed_shape_and_sites_GPa": 197, "unstrained_gap_eV": 2.37}, "structures_r2SCAN": {"about": "The atoms are those nearest the guest, in Å from it, with z along the fault's normal.", "cell_ang": [[10.369, 0.0, 0.0], [0.0, 11.029, 0.0], [-2.592, 0.0, 24.063]], "at_a_height_of_0.92_ang": ["Mn 0.000 0.000 0.000", "N 0.646 0.848 1.714", "N 0.654 -0.119 -1.943", "N -2.069 -0.063 0.016", "N 0.655 -2.125 -0.028", "Ga -0.033 -1.959 -1.814", "Ga -0.033 2.614 1.596", "Ga 2.547 0.815 1.582", "Ga 2.558 -0.124 -1.846", "Ga -2.640 0.814 1.566", "Ga -0.041 -0.123 3.185", "Ga -2.630 -0.101 -1.823", "N 3.207 -0.069 0.018", "Ga 2.552 -1.992 0.010", "Ga -0.035 -2.883 1.543", "Ga -2.628 -1.947 0.028", "N -1.981 -2.015 -1.831", "Ga -0.032 0.794 -3.412", "N 0.616 3.503 0.032"], "at_the_reference": ["Mn 0.000 0.000 0.000", "N -2.063 -0.001 0.000", "N 0.680 -1.949 0.000", "N 0.680 0.972 1.692", "N 0.680 0.972 -1.692", "Ga -2.599 0.914 1.584", "Ga -2.599 0.914 -1.584", "Ga -2.599 -1.831 0.000", "Ga 2.589 0.923 1.599", "Ga 2.589 0.923 -1.599", "Ga 2.589 -1.848 0.000", "Ga 0.008 2.750 -1.601", "Ga 0.008 2.750 1.601", "Ga 0.007 0.008 -3.184", "Ga 0.007 0.008 3.184", "Ga 0.008 -2.764 -1.581", "Ga 0.008 -2.764 1.581", "N 3.234 -0.001 0.000"]}, "run_times": ["r²SCAN relaxation of the perfect crystal, in the DFT code (4 atoms): 12 s on 8 vCPUs (AMD EPYC).", "a search of a boundary's structures on the learned potential PET-MAD (60 atoms): 46 s on 16 vCPUs (AMD EPYC).", "r²SCAN relaxation of a fault, with single points of it and of the perfect crystal, in the DFT code (60 atoms): 368 s on 16 vCPUs (AMD EPYC).", "a search of a guest's sites and forms on the learned potential PET-MAD (240 atoms): 93 s on 16 vCPUs (Intel Xeon).", "r²SCAN runs of the wide cell without a guest, in the DFT code, 2 runs (240 atoms): 15 to 142 s each on 16 vCPUs (AMD EPYC).", "r²SCAN relaxation and single point of a guest at one site, in the DFT code, 6 runs (240 atoms): 806 to 869 s each on 16 vCPUs (AMD EPYC).", "HSE06 single points on r²SCAN's structures, in the DFT code (240 atoms): 119 s on one H200.", "PBEsol search for the perfect crystal's volume, in the DFT code (4 atoms): 4 s on 8 vCPUs (AMD EPYC).", "PBEsol single points on r²SCAN's structures, in the DFT code, 3 runs (240 atoms): 227 to 283 s each on 16 vCPUs (AMD EPYC)."]}